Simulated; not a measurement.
{"formula": "FePd3Pt2", "space_group": "Cmmm", "property": "magnetocrystalline anisotropy and orbital moments", "method": {"name": "r²SCAN with spin–orbit coupling, in the projected form, by second variation, summed by tetrahedra", "program": "dft", "known_error": "On 20 ferromagnetic metals in our tests, given their measured structures and orders, it had the measured easy direction for 16 and the anisotropy constant within a factor of two for 10, but another order can reverse its sign. r²SCAN has no unique form for spins that can tilt. On 60 random magnets with small cells, in the DFT code but with smearing, older PAW data and coarser k-meshes, the spin–orbit part in its multicollinear form, which we trust less, differed from the projected form's by a median of 21%, and had the other sign for 6. In the projected form, second variation came within 10% of self-consistent runs for 56 of the 58 of those that had both."}, "notes": ["The anisotropy field is 2K/M, the magnetic hardness is √(K/μ₀M²), and the bound on the energy product is for a coercivity as large as that field.", "With so heavy an element, second variation can be a third off a self-consistent result.", "The anisotropy is for 0 K, and includes the dipolar energy. We haven't tested the orbital moments against measurements.", "An element's sites are numbered as they come in the structure.", "The remaining notes are on the crystal's structure and ground state.", "r²SCAN can give a metal moments that are too large, or that the real one lacks, and can choose the wrong order."], "values": {"anisotropy_constant_MJ_per_m3": 0.53, "anisotropy_energy_meV_per_magnetic_atom": 0.29, "easy_axis": "c", "hard_axis": "b", "direction_is_clear_of_the_k_point_error": true, "anisotropy_field_T": 2.0, "magnetic_hardness_parameter": 1.22, "bound_on_the_energy_product_kJ_per_m3": 88, "spin_magnetisation_T": 0.67, "orbital_moments_μB": {"spins along c": {"Fe": 0.063, "Pd1": 0.006, "Pd2": 0.018, "Pt": 0.095}, "spins along a": {"Fe": 0.088, "Pd1": 0.022, "Pd2": 0.016, "Pt": 0.107}}}, "structure": {"cell": {"a": 3.889, "b": 11.56, "c": 3.912}, "sites": [["Fe", "2a", 0, 0, 0], ["Pd", "2c", 0.5, 0, 0.5], ["Pd", "4i", 0, 0.338, 0], ["Pt", "4j", 0, 0.1633, 0.5]], "relaxed_in": "r²SCAN", "starting_structure": "a guess, made by putting other elements into another crystal's structure, and relaxing or resizing it with learned potentials"}, "ground_state": {"method": "r²SCAN", "program": "dft", "energy_above_hull_meV_per_atom": 0, "magnetic_order": "ferromagnetic"}, "notes_on_the_results": {"notes": ["Spin–orbit coupling is added to the collinear state by second variation. In r²SCAN the spin moments within atomic spheres are Fe 3.58, Pd1 0.30, Pd2 0.29, Pt 0.37 μB. The magnetic atoms are taken to be those of Fe.", "The easiest direction is c. Spins along a cost 0.290 meV per magnetic atom more, and along b, the hardest, 1.525. The barrier between the first two is K = 0.53 MJ/m³, to within about 0.21 from the k-points and how they are summed.", "In meV per magnetic atom, the energy along a less that along c is made of +0.51 from spin–orbit coupling in second variation with smearing, −0.23 from removing the smearing and +0.00 from the dipolar fields between the atoms (without a sample's shape). Half the change in each element's spin–orbit energy is Fe −0.84, Pd +0.27, Pt +1.40. That splits what two elements cause together equally between them, and would add up to the first part if second order were exact. Here the shares add up to +0.83, which is far from it, so they are at best a rough guide to which element causes the anisotropy.", "Orbital moments are means over a site's atoms, projected on orthogonalised (Löwdin) atomic orbitals, in second variation, and positive where parallel to the atom's spin.", "The dipolar part is summed over the spin density of the run without spin–orbit coupling. It leaves out each atom's field on itself, taking an atom to be all the points that lie nearest to it.", "In its projected form, r²SCAN sees the spin density only along the direction that is being tested, so a tilt of the spins away from that direction has no exchange field.", "The finest k-mesh has 15,552 points. The directions' energies are summed on it by tetrahedra, which have no smearing but converge more slowly with the k-mesh. The density, the spin and orbital moments and the elements' shares have a Gaussian smearing of 0.1 eV. The PAW data and the cutoff, of 627 eV, are the defaults of the DFT code."]}, "run_times": {"this_property": ["r²SCAN single point (6 atoms, 576 k-points, spin-polarised): 54 s on 4 vCPUs (Intel Xeon).", "NumPy and SciPy, dipolar sum over the spin density: 4 s on 4 vCPUs (Intel Xeon).", "r²SCAN single point with force-theorem magnetic anisotropy, continued from the converged state, 2 runs (6 atoms, 576 k-points, spin-polarised): 7.0 min (4,608-point k-mesh for the non-self-consistent bands) and 17 min (15,552-point k-mesh for the non-self-consistent bands) on 4 vCPUs (Intel Xeon).", "Together these used 1.7 vCPU-hours."]}}